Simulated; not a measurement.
{"series": "Re in place of Al at the dislocations of Al", "what_changes": "the dislocation", "about": "These values are gathered from the members' own records, and the series may have further members that aren't given here. A pair of members is compared in the methods that have both. The methods disagree on it if two put it in opposite orders, each by more than any stated margin, and it's otherwise too close to tell if one is within that margin. Signs are counted likewise. A percentage is null where the mean size is within the margin. Agreement between methods doesn't show that they're right.", "quantities": [{"quantity": "the binding energy at the best place found, in eV (positive for attraction)", "methods_and_checks": ["Plane-wave PAW DFT, on periodic arrays of dislocations 1 to 4 nm apart. PBEsol relaxed the structures, or RPBE those of Fe, Co and Ni, and the other methods are single points. This kind of calculation narrowly missed its check against measurements. r²SCAN gave 9 of 13 bindings within a factor of 1.5 (median error 18%), while H in Al, N in Fe, O in Ta and Ag in Al were 36 to 70% too weak. Differences between like cases had 13 of 16 signs right, but a median error of 53%, where 50% was allowed. That covers only the hosts Al, Fe, Ni, Cu, Ag, Ta and W."], "members": [{"member": "1/2⟨110⟩ 60° dislocation", "PBEsol": 0.13, "r²SCAN": 0.08, "RPBE": 0.14}, {"member": "1/2⟨110⟩ edge dislocation", "PBEsol": 0.07, "r²SCAN": 0.03, "RPBE": 0.07}], "agreement": {"margin": 0.03, "all methods": {"on_each_member's_sign": {"agree": 1, "disagree": 0, "too_close_to_tell": 1}, "on_each_pair's_order": {"agree": 1, "disagree": 0}}, "r²SCAN against PBEsol": {"on_each_member's_sign": {"agree": 1, "disagree": 0, "too_close_to_tell": 1}, "on_each_pair's_order": {"agree": 1, "disagree": 0}, "mean_difference": -0.045, "mean_absolute_difference_as_percent_of_the_mean_size": 45.0, "mean_absolute_difference_in_changes_between_members_as_percent_of_their_mean_size": 16.7}, "RPBE against PBEsol": {"on_each_member's_sign": {"agree": 2, "disagree": 0}, "on_each_pair's_order": {"agree": 1, "disagree": 0}, "mean_difference": 0.005, "mean_absolute_difference_as_percent_of_the_mean_size": 5.0, "mean_absolute_difference_in_changes_between_members_as_percent_of_their_mean_size": 16.7}}}]}